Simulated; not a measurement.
{"property": "segregation of a dopant, solute or vacancy to a planar fault", "host": "TiSi2", "host_structure": "C54", "fault": "stacking fault on (0 0 1), with a shift of 1/4[1 1 0]", "guest": "As on a site of Si", "series": ["Guests on sites of Si at the stacking fault on (0 0 1), with a shift of 1/4[1 1 0] in C54 TiSi2"], "definition": "A segregation energy is that of the cell with the guest at a site, less that with it at the reference, 11.8 Å from the fault's middle. A negative one means that the fault binds the guest.", "method": "r²SCAN, with plane waves and PAW, in a fixed periodic cell of 108 sites, in which the faults lie 26 Å apart and the guest 8.2 Å from its images. The learned potential PET-MAD, which knows no charge, relaxed 15 starts, with the guest or its neighbours pushed off each site. r²SCAN relaxed every atom, from each ideal site, keeping each start's symmetry. The plane waves faded out smoothly about a cutoff of 390 eV, with Gaussian smearing of 0.2 eV, and energies are taken to zero width. It was relaxed on 3×3×1 k-points, and its energy is on 9×9×2. The DFT code's search for lower electronic states ran on each final structure, on the coarser mesh, and included magnetic ones. PBEsol and RPBE repeated the main sites as single points on r²SCAN's structures, at 330 and 330 eV. The structures were scaled by 0.996 for PBEsol and 1.011 for RPBE, which brings the pure host to that functional's own volume. There is no spin–orbit coupling, and no vibration or temperature. Neighbours are listed out to 3.07 Å, or to 1.22 times the nearest one's distance if that is more.", "known_errors": "These segregation energies haven't been checked against measurements. Wider or longer cells, or denser k-meshes, moved the energies of ten substitutional solutes in nonmagnetic elemental metals by 0.005 eV (5%) on average, and at most by 0.02. Larger cells weren't tried in compounds. A search with three times the starts and no symmetry changed one of 13 cases drawn at random, none of them an interstitial, by over 0.01 eV. That was Ni in TiN, by 0.06, which can leave its site in several directions. A metal's expansion is an estimate, corrected by the finer mesh's stress and a guessed stiffness, and can differ by 0.05 Å from its relaxed structure's.", "segregation_energy_on_the_site_nearest_the_fault's_middle_eV": {"r2SCAN": -0.089, "PBEsol": -0.08, "RPBE": -0.085}, "agreement": "The methods agree on the sign. They span 0.009, or 11% of their mean size.", "sites": [{"height_ang": 1.06, "segregation_energy_eV": {"r2SCAN": -0.089, "PBEsol": -0.08, "RPBE": -0.085}, "r2SCAN": {"without_the_guest": {"neighbours_ang": "1 Si at 2.511, 1 Si at 2.549, 1 Ti at 2.569, 1 Ti at 2.574, 1 Si at 2.658, 1 Ti at 2.710, 1 Ti at 2.740, 1 Si at 2.751, 1 Ti at 2.804, 1 Si at 2.846", "bader_charge_e": -0.62}, "neighbours_ang": "1 Ti at 2.556, 1 Ti at 2.562, 1 Si at 2.594, 1 Si at 2.638, 1 Ti at 2.689, 1 Ti at 2.724, 1 Si at 2.735, 1 Ti at 2.769, 1 Si at 2.833, 1 Si at 2.923", "move_off_the_site_ang": 0.01, "bader_charge_e": -0.95, "segregation_on_the_coarser_mesh_eV": -0.102}}, {"height_ang": 3.21, "segregation_energy_eV": {"r2SCAN": -0.066, "PBEsol": -0.061, "RPBE": -0.063}, "r2SCAN": {"without_the_guest": {"neighbours_ang": "1 Si at 2.511, 1 Si at 2.539, 1 Ti at 2.551, 1 Ti at 2.558, 1 Si at 2.679, 1 Ti at 2.720, 1 Si at 2.749, 1 Ti at 2.759, 1 Ti at 2.775, 1 Si at 2.826", "bader_charge_e": -0.63}, "neighbours_ang": "1 Ti at 2.542, 1 Ti at 2.548, 1 Si at 2.596, 1 Si at 2.627, 1 Ti at 2.695, 1 Ti at 2.738, 1 Si at 2.747, 1 Ti at 2.750, 1 Si at 2.833, 1 Si at 2.906", "move_off_the_site_ang": 0.01, "bader_charge_e": -0.96, "segregation_on_the_coarser_mesh_eV": -0.075}}, {"height_ang": 5.35, "segregation_energy_eV": {"r2SCAN": -0.034}, "r2SCAN": {"without_the_guest": {"neighbours_ang": "1 Si at 2.518, 1 Si at 2.539, 1 Ti at 2.554, 1 Ti at 2.562, 1 Si at 2.656, 1 Ti at 2.727, 1 Ti at 2.740, 1 Si at 2.786, 1 Ti at 2.786, 1 Si at 2.812", "bader_charge_e": -0.62}, "neighbours_ang": "1 Ti at 2.544, 1 Ti at 2.553, 1 Si at 2.597, 1 Si at 2.622, 1 Ti at 2.702, 1 Si at 2.711, 1 Ti at 2.714, 1 Ti at 2.768, 1 Si at 2.873, 1 Si at 2.894", "move_off_the_site_ang": 0.02, "bader_charge_e": -0.95, "segregation_on_the_coarser_mesh_eV": -0.038}}, {"height_ang": 9.62, "segregation_energy_eV": {"r2SCAN": 0.001}, "r2SCAN": {"without_the_guest": {"neighbours_ang": "2 Si at 2.521, 2 Ti at 2.546, 1 Si at 2.677, 2 Ti at 2.739, 1 Ti at 2.775, 2 Si at 2.787", "bader_charge_e": -0.62}, "neighbours_ang": "2 Ti at 2.537, 2 Si at 2.603, 2 Ti at 2.713, 1 Si at 2.730, 1 Ti at 2.760, 2 Si at 2.873", "move_off_the_site_ang": 0.02, "bader_charge_e": -0.95, "segregation_on_the_coarser_mesh_eV": 0.0}}, {"height_ang": 11.75, "role": "the reference", "stands_at_eV": 0.0, "r2SCAN": {"without_the_guest": {"neighbours_ang": "2 Si at 2.521, 2 Ti at 2.546, 1 Si at 2.675, 2 Ti at 2.738, 1 Ti at 2.777, 2 Si at 2.789", "bader_charge_e": -0.62}, "neighbours_ang": "2 Ti at 2.538, 2 Si at 2.604, 2 Ti at 2.713, 1 Si at 2.729, 1 Ti at 2.761, 2 Si at 2.873", "move_off_the_site_ang": 0.02, "bader_charge_e": -0.95}}], "relaxation_volume_at_the_reference_from_the_cell's_pressure_r2SCAN_ang3": 2.0, "clean_fault_r2SCAN": {"energy_mJ_per_m2": 186, "expansion_along_the_normal_ang": 0.08, "volume_for_each_site_ang3": 14.01}, "perfect_crystal_r2SCAN": {"space_group": "Fddd (70)", "unstrained_cell_to_which_the_indices_refer": {"a_ang": 8.228, "b_ang": 4.778, "c_ang": 8.523, "alpha": 90.0, "beta": 90.0, "gamma": 90.0}, "bulk_modulus_at_fixed_shape_and_sites_GPa": 151}, "structures_r2SCAN": {"about": "The atoms are those nearest the guest, in Å from it, with z along the fault's normal.", "cell_ang": [[7.115, 4.132, 0.0], [-7.157, 4.132, 0.0], [-1.179, -2.066, 25.653]], "at_a_height_of_1.06_ang": ["As 0.000 0.000 0.000", "Ti 1.216 -0.739 2.123", "Ti -1.147 -0.744 -2.167", "Si -1.173 0.675 2.213", "Si 1.295 0.600 -2.218", "Ti -2.341 1.321 0.027", "Ti 2.382 1.320 0.013", "Si 0.037 2.735 -0.002", "Ti 0.043 -2.769 0.022", "Si -2.384 -1.531 0.000", "Si 2.496 -1.523 -0.005", "Si 1.171 2.041 2.158", "Si -1.193 2.093 -2.168", "Si 1.226 -2.078 -2.171", "Si -1.210 -2.128 2.162", "Si -3.507 0.589 -2.156", "Ti -3.540 -0.734 2.142", "Ti 1.211 3.380 -2.183", "Si 3.624 0.643 2.145", "Ti 3.611 -0.740 -2.189", "Si 1.265 -3.491 2.146", "Ti 0.031 1.324 -4.301", "Si 1.256 0.658 4.285", "Ti -1.153 -0.737 4.308", "Si 0.079 -1.437 -4.308", "Si 3.569 2.065 -2.167"], "at_the_reference": ["As 0.000 0.000 0.000", "Ti -0.037 -1.399 2.118", "Ti -1.233 0.663 -2.116", "Si -0.094 1.396 2.193", "Si 1.168 -0.769 -2.200", "Ti 2.326 -1.395 -0.009", "Ti -0.060 2.712 0.003", "Si 2.359 1.372 0.000", "Ti -2.388 -1.386 -0.003", "Si -0.066 -2.871 0.000", "Si -2.527 1.369 -0.001", "Si 2.391 0.001 2.141", "Si 1.185 2.077 -2.146", "Si -2.411 -0.001 2.141", "Si -1.195 -2.093 -2.147", "Ti 3.522 0.662 -2.133", "Si 2.319 -2.789 2.128", "Si -1.271 3.400 -2.134", "Si -2.439 -2.788 2.126", "Si -3.630 -0.734 -2.132", "Ti 1.139 0.660 4.262", "Ti 1.140 0.664 -4.269", "Si -1.257 -0.726 -4.262", "Si -1.258 -0.729 4.263"]}, "run_times": ["r²SCAN relaxation of the perfect crystal, in the DFT code (6 atoms): 77 s on 8 vCPUs (AMD EPYC).", "a search of a boundary's structures on the learned potential PET-MAD (36 atoms): 45 s on 16 vCPUs (AMD EPYC).", "r²SCAN relaxation of a fault, with single points of it and of the perfect crystal, in the DFT code (36 atoms): 435 s on 16 vCPUs (AMD EPYC).", "a search of a guest's sites and forms on the learned potential PET-MAD (108 atoms): 39 s on 16 vCPUs (AMD EPYC).", "r²SCAN runs of the wide cell without a guest, in the DFT code, 2 runs (108 atoms): 137 to 273 s each on 16 vCPUs (AMD EPYC).", "r²SCAN relaxation and single point of a guest at one site, in the DFT code, 5 runs (108 atoms): 418 to 698 s each on 16 vCPUs (AMD EPYC, Intel Xeon).", "PBEsol search for the perfect crystal's volume, in the DFT code (6 atoms): 32 s on 8 vCPUs (AMD EPYC).", "PBEsol single points on r²SCAN's structures, in the DFT code, 3 runs (108 atoms): 1,402 to 3,561 s each on 16 vCPUs (Intel Xeon).", "RPBE search for the perfect crystal's volume, in the DFT code (6 atoms): 28 s on 8 vCPUs (AMD EPYC).", "RPBE single points on r²SCAN's structures, in the DFT code, 3 runs (108 atoms): 398 to 2,468 s each on 16 vCPUs (Intel Xeon, Intel Xeon 6975P-C)."]}